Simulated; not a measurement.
{"series": "Adsorption of the monoaminosilanes on bare NiSi(010), in the setting Pnma, whose b is the shortest axis", "what_changes": "the amino group", "about": "These values are gathered from the members' own records, and the series may have further members that aren't given here. A pair of members is compared in the methods that have both. The methods disagree on it if two put it in opposite orders, each by more than any stated margin, and it's otherwise too close to tell if one is within that margin. Signs are counted likewise. A percentage is null where the mean size is within the margin. Agreement between methods doesn't show that they're right.", "quantities": [{"quantity": "adsorption energy, in eV", "methods_and_checks": ["Plane-wave PAW DFT, with one adsorbate in a periodic slab's cell. A learned potential proposed the poses, r²SCAN+rVV10 relaxed the best, and the other functionals took its lowest structure, which they relaxed again on metals and left as it was elsewhere, so another form may be lower in them. Each value is for the lowest structure found in which the adsorbate stays whole, counted from the clean slab and the free adsorbate, and is negative for binding. A member that reacted in every start, or in effect in its lowest structure, is missing. Reactions weren't searched for and no barrier was calculated, so a member with no remark on a lower product may be only metastable too. Members can also differ in their cell, as each one's coverage shows, and unlike surfaces in their slab's thickness and in how fully they're ended."], "members": [{"member": "SiH3(NMe2)", "note": "0.9 per nm²; Si bonded to the surface's Ni at 2.21 Å; counted from a metastable form of the clean slab; its class is unchecked against measurements; its own record has a doubt", "r²SCAN+rVV10": -2.26, "rev-vdW-DF2": -1.91, "vdW-DF2": -0.37}, {"member": "SiH3(NEt2)", "note": "0.9 per nm²; Si bonded to the surface's Ni at 2.21 Å; counted from a metastable form of the clean slab; its class is unchecked against measurements; its own record has a doubt", "r²SCAN+rVV10": -2.35, "rev-vdW-DF2": -1.98, "vdW-DF2": -0.37}, {"member": "SiH3(NiPr2)", "note": "0.9 per nm²; Si bonded to the surface's Ni at 2.19 Å; counted from a metastable form of the clean slab; its class is unchecked against measurements; its own record has a doubt", "r²SCAN+rVV10": -1.79, "rev-vdW-DF2": -1.47, "vdW-DF2": -0.6}, {"member": "SiH3(NSi2H6)", "note": "0.9 per nm²; Si bonded to the surface's Ni at 2.21 Å, with 1 Si–H bond much stretched; counted from a metastable form of the clean slab; the search also met a lower product of a reaction, at -2.82 eV in r²SCAN+rVV10; its class is unchecked against measurements; its own record has a doubt", "r²SCAN+rVV10": -2.01, "rev-vdW-DF2": -1.7}], "agreement": {"margin": 0.05, "all methods": {"on_each_member's_sign": {"agree": 4, "disagree": 0}, "on_each_pair's_order": {"agree": 3, "disagree": 2, "too_close_to_tell": 1}}, "rev-vdW-DF2 against r²SCAN+rVV10": {"on_each_member's_sign": {"agree": 4, "disagree": 0}, "on_each_pair's_order": {"agree": 6, "disagree": 0}, "mean_difference": 0.337, "mean_absolute_difference_as_percent_of_the_mean_size": 16.1, "mean_absolute_difference_in_changes_between_members_as_percent_of_their_mean_size": 10.9}, "vdW-DF2 against r²SCAN+rVV10": {"on_each_member's_sign": {"agree": 3, "disagree": 0}, "on_each_pair's_order": {"agree": 0, "disagree": 2, "too_close_to_tell": 1}, "mean_difference": 1.69, "mean_absolute_difference_as_percent_of_the_mean_size": 79.1, "mean_absolute_difference_in_changes_between_members_as_percent_of_their_mean_size": 141.1}}}]}